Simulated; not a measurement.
{"material": "Pnma ZrPtGe(001) on I4/mmm Ca₄Sb₂O(001)", "family": "metals on semiconductors and insulators", "design": {"substrate": "Ca4Sb2O", "film": "ZrPtGe", "fit": 1}, "method": "One abrupt interface between two stoichiometric slabs in vacuum, at 0 K, with the film strained to the substrate. Indices are on the axes of each space group's standard setting. Each crystal was relaxed beforehand in r²SCAN+rVV10 in VASP. The learned potential PET-MAD ranked its faces and endings, and with D3 chose the arrangement, and but for magnetic metals and some other magnets set the film's thinning and inner displacements and each slab's far face, which DFT holds as they are. r²SCAN+rVV10 in our DFT code (PAW, 480 eV, dipole correction) relaxed up to 6 Å on each side of the interface, and the same atoms of each slab alone, for up to three pairs of endings. The values are those of the pair with the highest work of separation less the cost of its two cuts, which is the potential's less what the bare slabs gain in DFT. Band edges are those of the unstrained bulk crystals in HSE06, plus any spin–orbit shift from r²SCAN in VASP, lined up by the atoms' potentials in each slab's middle, and followed to the interface along any field there.", "check_against_measurements": {"summary": "The barriers were compared with published measurements on 249 pairs, whatever face was measured and with a pair's two barriers related by its measured gap, and were 0.45 eV off for electrons and 0.53 for holes (root mean square), with the largest misses on wide gaps. Their differences between two substrates under one metal beat predicting none, though for electrons only narrowly without the gaps of over 5 eV, but those between two metals on one substrate didn't: they were 0.44 eV off against 0.38, though 70% of those measured at 0.2 eV or more had the right sign. The works were compared with those of 62 pairs, mostly from liquid drops on ceramics or glass and then raised by 28% (the median by which the solid metals' calculated surface energies exceed their liquids' measured surface tensions), and were 0.76 J/m² too high on average, most of all on nitrides, SiC and diamond, and their differences were worse than predicting none (1.04 against 0.54 J/m²). The dipole is unchecked. Where two metals' barriers were calculated to differ by 0.65 eV or more, the measured difference was typically a third of that, so a ranking of metals is the calculation's, and may not hold in real contacts. The 25 electron barriers that were calculated at 0.6 eV or less, with 1.5 eV or more for holes, were 0.5 eV too low on average. About a fifth of the library was added after this comparison: most of its magnets, ordered alloys and semimetals, every crystal of over 24 atoms, and those with Pr, Nd or a noble gas. Eleven electron barriers with those metals, seven of them Cr's, were then 0.77 eV off, or 0.43 without Cr on BN, which was 2.2 eV too low. Three more were stopped unfinished.", "properties": {"electron barrier": {"bar": "missed, with an error in a change of substrate of 0.63 eV, against a bar of 0.40 and 1.31 for predicting no change", "least_change_taken_as_resolved": "0.65 eV"}, "hole barrier": {"bar": "missed, with an error in a change of substrate of 0.80 eV, against a bar of 0.40 and 1.71 for predicting no change", "least_change_taken_as_resolved": "0.8 eV"}}, "failed": {"a barrier's change between two metals on one substrate": "an error of 0.44 eV, against a bar of 0.40 and 0.38 for predicting no change", "work of separation": "an error in a change of 1.04 J/m², against a bar of 0.45 and 0.54 for predicting no change"}}, "known_limit": "Against measurements of liquid metals on crystals with a gap, this method's works of separation did worse than predicting no change. They are those of ideal, clean faces, and can be many times the measured ones, above all on diamond, SiC and nitrides. Our DFT code often warns that a k-mesh, which is shifted off Γ, lacks the crystal's symmetry. For 107 bulk crystals with that warning, the HSE06 gaps were within 0.1 eV of VASP's. Its effect on the slabs is untested.", "warnings": ["Nothing tests how far the two crystals would react in time, or whether this interface could be grown. Other faces, endings or oxygen contents can give very different values."], "substrate": {"formula": "Ca4Sb2O", "space_group": "I4/mmm", "lattice_lengths_A": [4.679, 4.679, 16.253], "face": "(001)", "cells_in_the_ending": 1, "outer_planes_before_relaxing": "Ca, Sb at 0.4 Å, Ca₂O at 2.7 Å", "on_the_relaxed_bare_face": "each element's outermost atom lies at a depth of 0.0 Å for Ca, 0.2 Å for Sb and 2.5 Å for O", "hse06_gap_eV": 1.36, "r2scan_rvv10_gap_without_spin_orbit_coupling_eV": 1.24, "spin_orbit_coupling_included": true, "bare_ionisation_energy_eV": 4.02, "bare_electron_affinity_eV": 2.66}, "film": {"formula": "ZrPtGe", "space_group": "Pnma", "lattice_lengths_A": [6.677, 3.977, 7.685], "face": "(001)", "cells_in_the_ending": 1, "outer_planes_before_relaxing": "Pt, Ge at 0.4 Å, Zr at 0.9 Å, Zr at 1.9 Å", "on_the_relaxed_bare_face": "each element's outermost atom lies at a depth of 0.0 Å for Pt, 0.0 Å for Ge and 0.7 Å for Zr", "note": "The lattice lengths are the unstrained crystal's, and the bare levels the strained film's.", "bare_work_function_eV": 4.51}, "fit": "5 cells of ZrPtGe(001) on 6 of Ca₄Sb₂O(001), with [100] along [1-10], in 131.4 Å² and 216 atoms; the film is strained by −0.2% and −0.9% in the plane and +0.6% along its normal", "values": {"electron_barrier_eV": 0.61, "hole_barrier_eV": 0.75, "work_of_separation_J_per_m2": 1.47, "shortest_distance_across_A": 2.75, "interface_dipole_eV": 1.24}, "standard_errors": {"work_of_separation_J_per_m2": 0.02, "electron_barrier_eV": 0.06, "hole_barrier_eV": 0.06, "interface_dipole_eV": 0.17, "shortest_distance_across_A": 0.04}, "definitions": {"electron_barrier_eV": "The substrate's conduction edge less the Fermi level.", "hole_barrier_eV": "The Fermi level less the substrate's valence edge.", "work_of_separation_J_per_m2": "The energy to part the interface into two relaxed slabs, with the film still strained.", "shortest_distance_across_A": "The shortest distance between an atom of the substrate and one of the film.", "interface_dipole_eV": "How far joining raises the film's levels against the substrate's, from where a common vacuum level puts them.", "standard_errors": "Rough allowances for tied endings, a field in a slab, charge in r²SCAN's bands or a semimetal's gap on the k-mesh. They aren't statistical, and leave out the method's own error."}, "search": ["the learned potential PET-MAD, with D3's dispersion, relaxed 30 placings of 3 pairs of endings, and has a work of separation of 1.59 J/m² for this one", "Ca₄Sb₂O ends, before relaxing and in one cell of its face, in Ca, Sb at 0.4 Å, Ca₂O at 2.7 Å", "ZrPtGe ends, before relaxing and in one cell of its face, in Pt, Ge at 0.4 Å, Zr at 0.9 Å, Zr at 1.9 Å"], "other_endings": ["in the same DFT with ZrPtGe ending in Pt, Pt at 1.0 Å, Ge at 1.4 Å, Zr at 1.9 Å, which ranks 0.09 J/m² behind: electron barrier 0.49 eV, hole barrier 0.88 eV, dipole +1.57 eV and work of separation 1.42 J/m², with a bare work function of 4.72 eV for ZrPtGe and Pt–Sb nearest across (its joined cell's furthest atom, of Pt, moved 0.97 Å)", "in the same DFT with ZrPtGe ending in Ge, Zr at 0.5 Å, Zr at 1.5 Å, Ge at 2.0 Å, which ranks 0.65 J/m² behind: electron barrier 0.72 eV, hole barrier 0.64 eV, dipole +0.61 eV and work of separation 0.86 J/m², with a bare work function of 3.99 eV for ZrPtGe and Ge–Ca nearest across (its joined cell's furthest atom, of Ge, moved 0.37 Å)", "another pair of endings ties with the first, in this ranking or in the potential's alone, so its values could have come first"], "bonding": "shortest distance across 2.75 Å (Pt–Sb, the film's atom first); contacts within 1.17 times their covalent radii and 0.7 Å of both atoms' shortest: Pt–Sb 3.8 per nm² at 2.75–2.89 Å, Pt–Ca 6.9 per nm² at 2.87–3.30 Å, Ge–Ca 5.3 per nm² at 2.91–3.42 Å, Zr–Sb 2.3 per nm² at 3.07–3.54 Å, Zr–Ca 3.8 per nm² at 3.15–3.56 Å", "structure": {"cell_A": [[4.679, 4.679, 0.0], [-14.037, 14.037, 0.0], [0.0, 0.0, 48.0]], "symbols": "Ca Sb Ca Ca O Sb Ca Ca Sb Ca Ca O Sb Ca Ca Sb Ca Ca O Sb Ca Ca Sb Ca Ca O Sb Ca Ca Sb Ca Ca O Sb Ca Ca Sb Ca Ca O Sb Ca Ca Sb Ca Ca O Sb Ca Ca Sb Ca Ca O Sb Ca Ca Sb Ca Ca O Sb Ca Ca Sb Ca Ca O Sb Ca Ca Sb Ca Ca O Sb Ca Ca Sb Ca Ca O Sb Ca Ca Sb Ca Ca O Sb Ca Ca Sb Ca Ca O Sb Ca Ca Sb Ca Ca O Sb Ca Ca Sb Ca Ca O Sb Ca Ca Sb Ca Ca O Sb Ca Ca Sb Ca Ca O Sb Ca Pt Ge Zr Zr Ge Pt Pt Ge Zr Zr Ge Pt Pt Ge Zr Zr Ge Pt Pt Ge Zr Zr Ge Pt Pt Ge Zr Zr Ge Pt Pt Ge Zr Zr Ge Pt Pt Ge Zr Zr Ge Pt Pt Ge Zr Zr Ge Pt Pt Ge Zr Zr Ge Pt Pt Ge Zr Zr Ge Pt Pt Ge Zr Zr Ge Pt Pt Ge Zr Zr Ge Pt Pt Ge Zr Zr Ge Pt Pt Ge Zr Zr Ge Pt Pt Ge Zr Zr Ge Pt", "substrate_atoms": 126, "positions_from_the_learned_potential_A": [[-4.68, 14.04, 7.16], [-7.02, 11.7, 7.4], [-7.02, 14.03, 9.69], [-4.68, 11.7, 9.69], [-4.68, 14.04, 9.63], [-7.02, 11.7, 11.96], [-4.68, 14.04, 12.38], [-7.02, 11.7, 15.13], [-4.68, 14.04, 15.55], [-4.68, 11.7, 17.82], [-7.02, 14.04, 17.82], [-7.02, 11.7, 17.82], [-4.68, 14.04, 20.08], [-7.02, 11.7, 20.5], [-9.36, 9.36, 23.26], [-7.02, 11.7, 23.68], [-6.99, 9.35, 25.85], [-9.35, 11.71, 25.88], [-9.35, 9.36, 25.88], [-7.07, 11.71, 28.06], [-9.24, 9.33, 28.43], [-9.36, 14.04, 7.16], [-7.02, 16.38, 7.4], [-11.7, 14.03, 9.69], [-9.36, 11.7, 9.69], [-9.36, 14.04, 9.63], [-7.02, 16.38, 11.96], [-9.36, 14.04, 12.38], [-11.7, 11.7, 15.13], [-9.36, 14.04, 15.55], [-9.36, 11.7, 17.82], [-11.7, 14.04, 17.82], [-7.02, 16.38, 17.82], [-9.36, 14.04, 20.08], [-7.02, 16.38, 20.5], [-9.36, 14.04, 23.26], [-7.02, 16.38, 23.68], [-6.97, 14.05, 25.87], [-9.36, 16.41, 25.88], [-9.31, 14.08, 25.89], [-11.51, 11.83, 28.41], [-9.2, 14.13, 28.34], [0.0, 9.36, 7.16], [-2.34, 7.02, 7.4], [-2.34, 9.35, 9.69], [0.0, 7.02, 9.69], [-0.0, 9.36, 9.63], [-2.34, 7.02, 11.96], [-0.0, 9.36, 12.38], [-2.34, 7.02, 15.13], [-0.0, 9.36, 15.55], [-0.0, 7.02, 17.82], [-2.34, 9.36, 17.82], [-2.34, 7.02, 17.82], [-0.0, 9.36, 20.08], [-2.34, 7.02, 20.5], [-4.68, 4.68, 23.26], [-2.34, 7.02, 23.68], [-2.34, 4.66, 25.95], [-4.7, 7.02, 25.97], [-0.04, 9.31, 26.0], [-2.46, 6.9, 28.29], [-0.06, 9.25, 28.49], [-4.68, 9.36, 7.16], [-2.34, 11.7, 7.4], [-7.02, 9.35, 9.69], [-4.68, 7.02, 9.69], [-4.68, 9.36, 9.63], [-2.34, 11.7, 11.96], [-4.68, 9.36, 12.38], [-7.02, 7.02, 15.13], [-4.68, 9.36, 15.55], [-4.68, 7.02, 17.82], [-7.02, 9.36, 17.82], [-2.34, 11.7, 17.82], [-4.68, 9.36, 20.08], [-2.34, 11.7, 20.5], [-4.68, 9.36, 23.26], [-2.34, 11.7, 23.68], [-2.38, 9.33, 25.94], [-4.65, 11.68, 25.87], [-4.68, 9.36, 25.79], [-6.99, 7.08, 28.21], [-4.85, 9.6, 28.77], [-9.36, 18.72, 7.16], [2.34, 2.34, 7.4], [2.34, 4.68, 9.69], [-9.36, 16.38, 9.69], [-9.36, 18.71, 9.63], [2.34, 2.34, 11.96], [-9.36, 18.72, 12.38], [-11.7, 16.38, 15.13], [4.68, 4.68, 15.55], [-9.36, 16.38, 17.82], [2.34, 4.68, 17.82], [-11.7, 16.38, 17.82], [4.68, 4.68, 20.08], [2.34, 2.34, 20.5], [-14.04, 14.04, 23.26], [2.34, 2.34, 23.68], [-11.69, 14.03, 25.91], [-0.01, 2.36, 25.87], [-9.36, 18.7, 25.9], [-11.72, 16.32, 28.08], [-0.07, 0.08, 28.44], [0.0, 4.68, 7.16], [2.34, 7.02, 7.4], [-2.34, 4.68, 9.69], [0.0, 2.34, 9.69], [-0.0, 4.68, 9.63], [2.34, 7.02, 11.96], [-0.0, 4.68, 12.38], [-2.34, 2.34, 15.13], [-0.0, 4.68, 15.55], [-0.0, 2.34, 17.82], [-2.34, 4.68, 17.82], [2.34, 7.02, 17.82], [-0.0, 4.68, 20.08], [2.34, 7.02, 20.5], [0.0, 4.68, 23.26], [2.34, 7.02, 23.68], [2.31, 4.69, 25.87], [-0.02, 6.97, 25.92], [-0.01, 4.68, 25.74], [-2.3, 2.36, 28.18], [0.2, 4.55, 28.85], [3.33, 4.49, 40.84], [0.47, 1.64, 40.83], [0.35, 4.33, 40.17], [-1.92, 2.06, 39.26], [2.74, 3.91, 38.56], [0.94, 2.11, 38.24], [0.9, 4.87, 37.22], [-0.91, 3.06, 36.8], [3.85, 5.02, 36.32], [1.48, 2.66, 35.25], [1.42, 5.37, 34.8], [-1.44, 2.53, 34.37], [3.28, 4.48, 33.35], [0.37, 1.61, 32.88], [0.4, 4.38, 32.35], [2.64, 6.69, 31.24], [2.8, 3.94, 30.87], [1.2, 1.91, 30.55], [0.52, 7.3, 40.84], [-2.34, 4.45, 40.83], [-2.46, 7.14, 40.17], [-4.72, 4.87, 39.26], [-0.06, 6.72, 38.56], [-1.87, 4.92, 38.24], [-1.91, 7.68, 37.22], [-3.72, 5.87, 36.8], [1.04, 7.83, 36.32], [-1.31, 5.47, 35.26], [-1.36, 8.23, 34.83], [-4.22, 5.38, 34.37], [0.51, 7.25, 33.42], [-2.34, 4.36, 32.92], [-2.41, 7.17, 32.5], [-0.17, 9.41, 31.67], [-0.09, 6.79, 30.93], [-2.18, 5.23, 30.56], [-2.29, 10.1, 40.84], [-5.15, 7.26, 40.83], [-5.27, 9.94, 40.17], [-7.53, 7.68, 39.26], [-2.87, 9.53, 38.56], [-4.67, 7.72, 38.24], [-4.72, 10.49, 37.22], [-6.53, 8.68, 36.8], [-1.76, 10.63, 36.32], [-4.12, 8.29, 35.25], [-4.21, 11.04, 34.79], [-7.05, 8.18, 34.35], [-2.33, 10.1, 33.44], [-5.21, 7.26, 32.89], [-5.19, 10.0, 32.35], [-7.53, 7.54, 31.24], [-2.8, 9.47, 30.96], [-4.27, 7.24, 30.51], [-5.1, 12.91, 40.84], [-7.95, 10.06, 40.83], [-8.07, 12.75, 40.17], [-10.34, 10.49, 39.26], [-5.68, 12.34, 38.56], [-7.48, 10.53, 38.24], [-7.53, 13.29, 37.22], [-9.34, 11.48, 36.8], [-4.57, 13.44, 36.32], [-6.94, 11.06, 35.22], [-6.98, 13.77, 34.79], [-9.84, 10.92, 34.37], [-5.11, 12.89, 33.32], [-8.01, 9.98, 32.85], [-8.05, 12.75, 32.38], [-5.9, 15.17, 31.41], [-5.6, 12.45, 30.84], [-7.37, 10.63, 30.56], [-7.9, 15.72, 40.84], [-10.76, 12.87, 40.83], [-10.88, 15.56, 40.17], [-13.14, 13.29, 39.26], [-8.49, 15.14, 38.56], [-10.29, 13.34, 38.24], [-10.33, 16.1, 37.22], [-12.14, 14.29, 36.8], [-7.38, 16.25, 36.32], [-9.71, 13.91, 35.31], [-9.83, 16.66, 34.82], [-12.7, 13.8, 34.38], [-7.97, 15.65, 33.47], [-10.81, 12.8, 33.09], [-10.89, 15.58, 32.48], [-8.57, 17.79, 31.55], [-8.62, 15.07, 31.04], [-10.62, 13.34, 30.68]], "relaxed_positions_A": [[-4.68, 14.04, 7.16], [-7.02, 11.7, 7.4], [-7.02, 14.03, 9.69], [-4.68, 11.7, 9.69], [-4.68, 14.04, 9.63], [-7.02, 11.7, 11.96], [-4.68, 14.04, 12.38], [-7.02, 11.7, 15.13], [-4.68, 14.04, 15.55], [-4.68, 11.7, 17.82], [-7.02, 14.04, 17.82], [-7.02, 11.7, 17.82], [-4.68, 14.04, 20.08], [-7.02, 11.7, 20.5], [-9.36, 9.36, 23.26], [-7.02, 11.7, 23.68], [-7.0, 9.36, 25.85], [-9.35, 11.71, 25.85], [-9.37, 9.36, 25.82], [-7.09, 11.7, 28.03], [-9.3, 9.33, 28.45], [-9.36, 14.04, 7.16], [-7.02, 16.38, 7.4], [-11.7, 14.03, 9.69], [-9.36, 11.7, 9.69], [-9.36, 14.04, 9.63], [-7.02, 16.38, 11.96], [-9.36, 14.04, 12.38], [-11.7, 11.7, 15.13], [-9.36, 14.04, 15.55], [-9.36, 11.7, 17.82], [-11.7, 14.04, 17.82], [-7.02, 16.38, 17.82], [-9.36, 14.04, 20.08], [-7.02, 16.38, 20.5], [-9.36, 14.04, 23.26], [-7.02, 16.38, 23.68], [-6.98, 14.04, 25.85], [-9.36, 16.41, 25.88], [-9.31, 14.08, 25.84], [-11.51, 11.86, 28.37], [-9.17, 14.15, 28.37], [0.0, 9.36, 7.16], [-2.34, 7.02, 7.4], [-2.34, 9.35, 9.69], [0.0, 7.02, 9.69], [-0.0, 9.36, 9.63], [-2.34, 7.02, 11.96], [0.0, 9.36, 12.38], [-2.34, 7.02, 15.13], [0.0, 9.36, 15.55], [0.0, 7.02, 17.82], [-2.34, 9.36, 17.82], [-2.34, 7.02, 17.82], [0.0, 9.36, 20.08], [-2.34, 7.02, 20.5], [-4.68, 4.68, 23.26], [-2.34, 7.02, 23.68], [-2.35, 4.66, 25.97], [-4.71, 7.02, 25.98], [-0.05, 9.32, 25.97], [-2.48, 6.92, 28.34], [-0.07, 9.28, 28.58], [-4.68, 9.36, 7.16], [-2.34, 11.7, 7.4], [-7.02, 9.35, 9.69], [-4.68, 7.02, 9.69], [-4.68, 9.36, 9.63], [-2.34, 11.7, 11.96], [-4.68, 9.36, 12.38], [-7.02, 7.02, 15.13], [-4.68, 9.36, 15.55], [-4.68, 7.02, 17.82], [-7.02, 9.36, 17.82], [-2.34, 11.7, 17.82], [-4.68, 9.36, 20.08], [-2.34, 11.7, 20.5], [-4.68, 9.36, 23.26], [-2.34, 11.7, 23.68], [-2.38, 9.34, 25.96], [-4.66, 11.68, 25.87], [-4.67, 9.36, 25.72], [-7.0, 7.12, 28.22], [-4.88, 9.69, 28.92], [-9.36, 18.72, 7.16], [2.34, 2.34, 7.4], [2.34, 4.68, 9.69], [-9.36, 16.38, 9.69], [-9.36, 18.71, 9.63], [2.34, 2.34, 11.96], [-9.36, 18.72, 12.38], [-11.7, 16.38, 15.13], [4.68, 4.68, 15.55], [-9.36, 16.38, 17.82], [2.34, 4.68, 17.82], [-11.7, 16.38, 17.82], [4.68, 4.68, 20.08], [2.34, 2.34, 20.5], [-14.04, 14.04, 23.26], [2.34, 2.34, 23.68], [-11.69, 14.04, 25.88], [-0.01, 2.36, 25.87], [-9.36, 18.7, 25.85], [-11.71, 16.3, 28.07], [-0.07, 0.05, 28.46], [0.0, 4.68, 7.16], [2.34, 7.02, 7.4], [-2.34, 4.68, 9.69], [0.0, 2.34, 9.69], [-0.0, 4.68, 9.63], [2.34, 7.02, 11.96], [0.0, 4.68, 12.38], [-2.34, 2.34, 15.13], [0.0, 4.68, 15.55], [0.0, 2.34, 17.82], [-2.34, 4.68, 17.82], [2.34, 7.02, 17.82], [0.0, 4.68, 20.08], [2.34, 7.02, 20.5], [0.0, 4.68, 23.26], [2.34, 7.02, 23.68], [2.31, 4.69, 25.88], [-0.02, 6.98, 25.95], [-0.01, 4.69, 25.72], [-2.28, 2.35, 28.2], [0.27, 4.53, 28.94], [3.35, 4.47, 40.87], [0.49, 1.62, 40.87], [0.37, 4.31, 40.2], [-1.89, 2.05, 39.3], [2.77, 3.9, 38.6], [0.96, 2.09, 38.28], [0.92, 4.85, 37.26], [-0.89, 3.04, 36.84], [3.87, 5.0, 36.35], [1.49, 2.63, 35.26], [1.46, 5.37, 34.85], [-1.39, 2.54, 34.4], [3.31, 4.48, 33.38], [0.38, 1.6, 32.88], [0.44, 4.38, 32.46], [2.63, 6.7, 31.23], [2.8, 3.92, 30.92], [1.19, 1.89, 30.55], [0.54, 7.28, 40.87], [-2.32, 4.43, 40.87], [-2.44, 7.12, 40.2], [-4.7, 4.85, 39.3], [-0.04, 6.7, 38.6], [-1.85, 4.9, 38.28], [-1.89, 7.66, 37.26], [-3.7, 5.85, 36.84], [1.06, 7.81, 36.35], [-1.29, 5.46, 35.28], [-1.34, 8.21, 34.86], [-4.19, 5.36, 34.4], [0.54, 7.23, 33.44], [-2.31, 4.35, 32.94], [-2.41, 7.13, 32.54], [-0.17, 9.38, 31.72], [-0.1, 6.75, 30.98], [-2.21, 5.17, 30.56], [-2.27, 10.09, 40.87], [-5.13, 7.24, 40.87], [-5.24, 9.93, 40.2], [-7.51, 7.66, 39.3], [-2.85, 9.51, 38.6], [-4.65, 7.7, 38.28], [-4.7, 10.47, 37.26], [-6.51, 8.66, 36.84], [-1.74, 10.62, 36.35], [-4.09, 8.27, 35.28], [-4.19, 11.02, 34.84], [-7.01, 8.17, 34.39], [-2.31, 10.1, 33.45], [-5.19, 7.24, 32.93], [-5.18, 9.99, 32.45], [-7.51, 7.49, 31.24], [-2.79, 9.43, 31.01], [-4.34, 7.22, 30.53], [-5.07, 12.89, 40.87], [-7.93, 10.05, 40.87], [-8.05, 12.73, 40.2], [-10.32, 10.47, 39.3], [-5.66, 12.32, 38.6], [-7.46, 10.51, 38.28], [-7.5, 13.28, 37.26], [-9.32, 11.46, 36.84], [-4.55, 13.42, 36.35], [-6.92, 11.04, 35.25], [-6.95, 13.77, 34.84], [-9.8, 10.92, 34.38], [-5.08, 12.88, 33.37], [-7.98, 9.95, 32.87], [-8.02, 12.71, 32.48], [-5.87, 15.12, 31.47], [-5.6, 12.37, 30.91], [-7.5, 10.65, 30.55], [-7.88, 15.7, 40.87], [-10.74, 12.85, 40.87], [-10.86, 15.54, 40.2], [-13.12, 13.28, 39.3], [-8.46, 15.12, 38.6], [-10.27, 13.32, 38.28], [-10.31, 16.08, 37.26], [-12.12, 14.27, 36.84], [-7.36, 16.23, 36.35], [-9.7, 13.89, 35.34], [-9.81, 16.64, 34.85], [-12.68, 13.79, 34.39], [-7.96, 15.62, 33.49], [-10.8, 12.79, 33.12], [-10.89, 15.55, 32.52], [-8.54, 17.74, 31.56], [-8.6, 15.02, 31.09], [-10.54, 13.18, 30.7]], "largest_force_eV_per_A": 0.025}, "run_times": ["structure search with the learned potential PET-MAD and D3 (216 atoms): 291 s on 16 vCPUs (AMD EPYC).", "r²SCAN+rVV10 potentials and edges of a bulk crystal in our DFT code (7 atoms): 9 s on 16 vCPUs (AMD EPYC).", "HSE06 band edges of a bulk crystal in our DFT code (7 atoms): 9 s on 16 vCPUs (AMD EPYC).", "r²SCAN+rVV10 relaxation of a slab in our DFT code, 3 runs (216 atoms): 1,182 to 2,321 s each on 60 vCPUs (Intel Xeon).", "r²SCAN+rVV10 single point of a slab in our DFT code, 3 runs (216 atoms): 412 to 860 s each on 60 vCPUs (AMD EPYC, Intel Xeon).", "r²SCAN+rVV10 relaxation of a slab in our DFT code, 4 runs (90 to 126 atoms): 77 to 616 s each on 16 vCPUs (AMD EPYC, Intel Xeon).", "r²SCAN+rVV10 single point of a slab in our DFT code, 4 runs (90 to 126 atoms): 93 to 138 s each on 16 vCPUs (AMD EPYC)."]}